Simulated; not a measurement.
{"material": "F-43m ZnSe(110) on Ibam SiSe₂(010)", "family": "junctions of semiconductors and insulators", "design": {"substrate": "SiSe2", "film": "ZnSe", "fit": 1}, "method": "One abrupt interface between two stoichiometric slabs in vacuum, at 0 K, with the film strained to the substrate. Indices are on the axes of each space group's standard setting. Each crystal was relaxed beforehand in r²SCAN+rVV10 in VASP. The learned potential PET-MAD ranked its faces and endings, and with D3 chose the arrangement, and but for magnetic metals and some other magnets set the film's thinning and inner displacements and each slab's far face, which DFT holds as they are. r²SCAN+rVV10 in our DFT code (PAW, 480 eV, dipole correction) relaxed up to 6 Å on each side of the interface, and the same atoms of each slab alone, for up to three pairs of endings. The values are those of the pair with the highest work of separation less the cost of its two cuts, which is the potential's less what the bare slabs gain in DFT. Band edges are those of the unstrained bulk crystals in HSE06, plus any spin–orbit shift from r²SCAN in VASP, lined up by the atoms' potentials in each slab's middle, and followed to the interface along any field there.", "check_against_measurements": {"summary": "The valence offsets were compared with published measurements on 103 pairs, whatever face was measured, and the conduction offsets on 40, many of them derived from measured gaps. They were 0.91 and 0.93 eV off (root mean square). Half of the valence offsets were within 0.38 eV, but 19 missed by over 1 eV, and the worst by 3.9 eV. Sorted afterwards, those with a face that is said to be made neutral by a partly filled plane, or with a warning of a field, did no better than predicting no change, and those with a gap of over 6 eV were about 1.2 eV off. The work and the dipole are unchecked. About a fifth of the library was added after this comparison: most of its magnets, ordered alloys and semimetals, every crystal of over 24 atoms, and those with Pr, Nd or a noble gas.", "properties": {"valence offset": {"bar": "missed, with a mean error in a change of 0.92 eV, against a bar of 0.35 and 1.76 for predicting no change", "least_change_taken_as_resolved": "0.95 eV"}, "conduction offset": {"bar": "missed, with a mean error in a change of 0.70 eV, against a bar of 0.35 and 1.42 for predicting no change", "least_change_taken_as_resolved": "0.95 eV"}}}, "known_limit": "Our DFT code often warns that a k-mesh, which is shifted off Γ, lacks the crystal's symmetry. For 107 bulk crystals with that warning, the HSE06 gaps were within 0.1 eV of VASP's. Its effect on the slabs is untested.", "warnings": ["Nothing tests how far the two crystals would react in time, or whether this interface could be grown. Other faces, endings or oxygen contents can give very different values."], "substrate": {"formula": "SiSe2", "space_group": "Ibam", "lattice_lengths_A": [6.008, 9.642, 5.851], "face": "(010)", "cells_in_the_ending": 1, "outer_planes_before_relaxing": "Se₂, Si₂ at 1.2 Å, Se₂ at 2.4 Å", "on_the_relaxed_bare_face": "each element's outermost atom lies at a depth of 0.0 Å for Se and 1.2 Å for Si", "hse06_gap_eV": 2.66, "r2scan_rvv10_gap_without_spin_orbit_coupling_eV": 2.04, "spin_orbit_coupling_included": true, "bare_ionisation_energy_eV": 6.21, "bare_electron_affinity_eV": 3.56}, "film": {"formula": "ZnSe", "space_group": "F-43m", "lattice_lengths_A": [5.645, 5.645, 5.645], "face": "(110)", "cells_in_the_ending": 1, "outer_planes_before_relaxing": "ZnSe, ZnSe at 2.0 Å", "on_the_relaxed_bare_face": "each element's outermost atom lies at a depth of 0.0 Å for Se and 0.6 Å for Zn", "note": "The lattice lengths are the unstrained crystal's, and the bare levels the strained film's.", "hse06_gap_eV": 2.34, "r2scan_rvv10_gap_without_spin_orbit_coupling_eV": 1.87, "spin_orbit_coupling_included": true, "bare_ionisation_energy_eV": 6.17, "bare_electron_affinity_eV": 3.83}, "fit": "3 cells of ZnSe(110) on 2 of SiSe₂(010), with [001] along [001], in 70.3 Å² and 108 atoms; the film is strained by +3.6% and +0.3% in the plane and −1.6% along its normal", "values": {"valence_offset_eV": 0.13, "conduction_offset_eV": -0.19, "work_of_separation_J_per_m2": 0.15, "shortest_distance_across_A": 3.56, "interface_dipole_eV": 0.08, "alignment": "between types I and II, as the two valence edges are nearly level"}, "standard_errors": {}, "definitions": {"valence_offset_eV": "The film's valence edge less the substrate's.", "conduction_offset_eV": "The film's conduction edge less the substrate's.", "work_of_separation_J_per_m2": "The energy to part the interface into two relaxed slabs, with the film still strained.", "shortest_distance_across_A": "The shortest distance between an atom of the substrate and one of the film.", "interface_dipole_eV": "How far joining raises the film's levels against the substrate's, from where a common vacuum level puts them."}, "search": ["the learned potential PET-MAD, with D3's dispersion, relaxed 32 placings, and has a work of separation of 0.18 J/m² for this one", "SiSe₂ ends, before relaxing and in one cell of its face, in Se₂, Si₂ at 1.2 Å, Se₂ at 2.4 Å", "ZnSe ends, before relaxing and in one cell of its face, in ZnSe, ZnSe at 2.0 Å"], "other_endings": [], "bonding": "shortest distance across 3.56 Å (Se–Se, the film's atom first); contacts within 1.17 times their covalent radii and 0.7 Å of both atoms' shortest: none", "structure": {"cell_A": [[5.851, 0.0, 0.0], [0.0, 12.015, 0.0], [0.0, 0.0, 51.2]], "symbols": "Se Se Si Si Se Se Se Se Si Si Se Se Se Se Si Si Se Se Se Se Si Si Se Se Se Se Si Si Se Se Se Se Si Si Se Se Se Se Si Si Se Se Se Se Si Si Se Se Zn Se Zn Se Zn Se Zn Se Zn Se Zn Se Zn Se Zn Se Zn Se Zn Se Zn Se Zn Se Zn Se Zn Se Zn Se Zn Se Zn Se Zn Se Zn Se Zn Se Zn Se Zn Se Zn Se Zn Se Zn Se Zn Se Zn Se Zn Se Zn Se Zn Se", "substrate_atoms": 48, "positions_from_the_learned_potential_A": [[5.85, 4.27, 6.6], [2.92, 1.77, 6.59], [4.39, 3.01, 7.82], [1.46, 3.01, 7.82], [5.85, 1.74, 9.02], [2.92, 4.28, 9.03], [2.93, 1.28, 11.49], [0.0, 4.73, 11.49], [1.46, 0.0, 12.68], [4.39, 0.0, 12.68], [2.93, 4.73, 13.88], [0.0, 1.28, 13.88], [0.0, 4.29, 16.31], [2.93, 1.72, 16.31], [4.39, 3.0, 17.5], [1.46, 3.0, 17.5], [0.0, 1.72, 18.7], [2.93, 4.29, 18.7], [3.29, 1.26, 21.2], [5.5, 4.78, 21.12], [1.85, 12.0, 22.42], [4.77, 12.0, 22.38], [2.57, 4.56, 23.51], [0.37, 1.26, 23.61], [5.85, 10.27, 6.6], [2.92, 7.78, 6.59], [4.39, 9.02, 7.82], [1.46, 9.02, 7.82], [5.85, 7.75, 9.02], [2.92, 10.29, 9.03], [2.93, 7.29, 11.49], [0.0, 10.73, 11.49], [1.46, 6.01, 12.68], [4.39, 6.01, 12.68], [2.93, 10.73, 13.88], [0.0, 7.29, 13.88], [0.0, 10.29, 16.31], [2.93, 7.73, 16.31], [4.39, 9.01, 17.5], [1.46, 9.01, 17.5], [0.0, 7.73, 18.7], [2.93, 10.29, 18.7], [2.56, 7.31, 21.34], [0.4, 10.73, 21.21], [1.11, 5.94, 22.44], [4.02, 5.93, 22.42], [3.34, 10.76, 23.62], [5.47, 7.04, 23.78], [3.48, 2.99, 43.98], [4.61, 4.99, 44.61], [0.13, 0.99, 42.59], [1.58, 2.99, 42.51], [3.07, 2.99, 40.54], [4.52, 0.98, 40.57], [0.14, 0.98, 38.6], [1.58, 2.98, 38.6], [3.06, 2.98, 36.63], [4.51, 0.98, 36.63], [0.14, 0.98, 34.67], [1.58, 2.98, 34.67], [3.06, 2.98, 32.7], [4.51, 0.98, 32.7], [0.14, 0.98, 30.75], [1.6, 2.98, 30.73], [3.06, 2.99, 28.71], [4.49, 0.98, 28.78], [0.5, 0.98, 27.27], [1.68, 2.97, 26.71], [3.48, 6.99, 43.98], [4.61, 9.0, 44.61], [0.13, 4.99, 42.59], [1.58, 6.99, 42.51], [3.07, 6.99, 40.54], [4.52, 4.99, 40.57], [0.14, 4.98, 38.6], [1.58, 6.98, 38.6], [3.06, 6.99, 36.63], [4.51, 4.98, 36.63], [0.14, 4.98, 34.67], [1.58, 6.98, 34.67], [3.06, 6.99, 32.7], [4.51, 4.98, 32.7], [0.15, 4.98, 30.76], [1.6, 6.98, 30.73], [3.07, 6.98, 28.73], [4.52, 4.98, 28.77], [0.56, 5.0, 27.27], [1.72, 7.0, 26.71], [3.48, 11.0, 43.98], [4.61, 0.99, 44.61], [0.13, 9.0, 42.59], [1.58, 11.0, 42.51], [3.07, 11.0, 40.54], [4.52, 8.99, 40.57], [0.14, 8.99, 38.6], [1.58, 10.99, 38.6], [3.06, 10.99, 36.63], [4.51, 8.99, 36.63], [0.14, 8.99, 34.67], [1.58, 10.99, 34.67], [3.06, 10.99, 32.7], [4.51, 8.99, 32.7], [0.15, 8.99, 30.77], [1.6, 11.0, 30.74], [3.04, 10.99, 28.71], [4.49, 8.99, 28.81], [0.52, 8.96, 27.33], [1.63, 10.97, 26.73]], "relaxed_positions_A": [[5.85, 4.27, 6.6], [2.92, 1.77, 6.59], [4.39, 3.01, 7.82], [1.46, 3.01, 7.82], [5.85, 1.74, 9.02], [2.92, 4.28, 9.03], [2.93, 1.28, 11.49], [0.0, 4.73, 11.49], [1.46, 0.0, 12.68], [4.39, 0.0, 12.68], [2.93, 4.73, 13.88], [0.0, 1.28, 13.88], [0.0, 4.29, 16.31], [2.93, 1.72, 16.31], [4.39, 3.0, 17.5], [1.46, 3.0, 17.5], [0.0, 1.72, 18.7], [2.93, 4.29, 18.7], [3.27, 1.27, 21.18], [5.52, 4.76, 21.12], [1.83, 12.0, 22.4], [4.75, 12.01, 22.36], [2.59, 4.58, 23.51], [0.34, 1.25, 23.6], [5.85, 10.27, 6.6], [2.92, 7.78, 6.59], [4.39, 9.02, 7.82], [1.46, 9.02, 7.82], [5.85, 7.75, 9.02], [2.92, 10.29, 9.03], [2.93, 7.29, 11.49], [0.0, 10.73, 11.49], [1.46, 6.01, 12.68], [4.39, 6.01, 12.68], [2.93, 10.73, 13.88], [0.0, 7.29, 13.88], [0.0, 10.29, 16.31], [2.93, 7.73, 16.31], [4.39, 9.01, 17.5], [1.46, 9.01, 17.5], [0.0, 7.73, 18.7], [2.93, 10.29, 18.7], [2.58, 7.31, 21.31], [0.37, 10.73, 21.19], [1.13, 5.94, 22.43], [4.04, 5.94, 22.4], [3.31, 10.75, 23.59], [5.49, 7.06, 23.76], [3.47, 2.99, 43.98], [4.61, 4.99, 44.61], [0.13, 0.99, 42.6], [1.58, 2.99, 42.51], [3.07, 2.99, 40.54], [4.52, 0.98, 40.57], [0.14, 0.98, 38.6], [1.58, 2.98, 38.6], [3.06, 2.98, 36.64], [4.51, 0.98, 36.63], [0.14, 0.98, 34.67], [1.58, 2.98, 34.67], [3.06, 2.98, 32.71], [4.51, 0.98, 32.71], [0.14, 0.98, 30.76], [1.6, 2.98, 30.73], [3.05, 2.99, 28.71], [4.48, 0.98, 28.79], [0.5, 0.98, 27.28], [1.67, 2.97, 26.7], [3.47, 6.99, 43.98], [4.61, 9.0, 44.61], [0.13, 4.99, 42.6], [1.58, 6.99, 42.51], [3.07, 6.99, 40.54], [4.52, 4.99, 40.57], [0.14, 4.98, 38.6], [1.58, 6.98, 38.6], [3.06, 6.98, 36.64], [4.51, 4.98, 36.63], [0.14, 4.98, 34.67], [1.58, 6.98, 34.67], [3.06, 6.98, 32.71], [4.51, 4.98, 32.71], [0.15, 4.98, 30.76], [1.6, 6.98, 30.73], [3.07, 6.98, 28.73], [4.52, 4.98, 28.78], [0.56, 5.0, 27.29], [1.72, 7.0, 26.71], [3.47, 11.0, 43.98], [4.61, 0.99, 44.61], [0.13, 9.0, 42.6], [1.58, 11.0, 42.51], [3.07, 11.0, 40.54], [4.52, 8.99, 40.57], [0.14, 8.99, 38.6], [1.58, 10.99, 38.6], [3.06, 10.99, 36.64], [4.51, 8.99, 36.63], [0.14, 8.99, 34.67], [1.58, 10.99, 34.67], [3.06, 10.99, 32.71], [4.51, 8.99, 32.71], [0.15, 8.99, 30.77], [1.59, 10.99, 30.74], [3.04, 10.99, 28.71], [4.49, 8.99, 28.81], [0.53, 8.96, 27.34], [1.63, 10.97, 26.73]], "largest_force_eV_per_A": 0.017}, "run_times": ["structure search with the learned potential PET-MAD and D3 (108 atoms): 187 s on 16 vCPUs (Intel Xeon).", "r²SCAN+rVV10 potentials and edges of a bulk crystal in our DFT code, 2 runs (2 to 6 atoms): 5 to 6 s each on 16 vCPUs (AMD EPYC, Intel Xeon).", "HSE06 band edges of a bulk crystal in our DFT code, 2 runs (2 to 6 atoms): 6 to 11 s each on 16 vCPUs (AMD EPYC).", "r²SCAN+rVV10 relaxation of a slab in our DFT code, 3 runs (48 to 108 atoms): 44 to 271 s each on 16 vCPUs (AMD EPYC).", "r²SCAN+rVV10 single point of a slab in our DFT code, 3 runs (48 to 108 atoms): 32 to 145 s each on 16 vCPUs (AMD EPYC)."]}